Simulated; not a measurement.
{"series": "The size of Ir on a site of In in crystals with a gap, at the charge +1", "what_changes": "the host", "about": "These values are gathered from the members' own records, and the series may have further members that aren't given here. A pair of members is compared in the methods that have both. The methods disagree on it if two put it in opposite orders, each by more than any stated margin, and it's otherwise too close to tell if one is within that margin. Signs are counted likewise. A percentage is null where the mean size is within the margin. Agreement between methods doesn't show that they're right.", "quantities": [{"quantity": "the relaxation volume with the Fermi level tied to the conduction band's edge, in Å³", "methods_and_checks": ["Plane-wave PAW DFT, from supercells' stresses, with each method on its own lattice. Against measurements, and as a share of their mean size, HSE06 missed the volumes of 12 dopants in Si, Ge, GaAs and diamond by 20% on average, the pressure shifts of 16 levels in Si, Ge, GaAs and InP by 19%, and the traceless dipoles of 6 defects in Si and diamond by 26%, with every clear sign right. Most of those levels' shifts are largely the band's own. No other host was checked, and so no oxide or nitride."], "members": [{"member": "bixbyite In2O3", "HSE06": 0.3, "DD-r²SCAN": 0.4, "r²SCAN": 0.4}, {"member": "zinc-blende InP", "HSE06": -0.9, "DD-r²SCAN": -0.8, "r²SCAN": -1.2}], "agreement": {"margin": 0.7, "all methods": {"on_each_member's_sign": {"agree": 1, "disagree": 0, "too_close_to_tell": 1}, "on_each_pair's_order": {"agree": 1, "disagree": 0}}, "DD-r²SCAN against HSE06": {"on_each_member's_sign": {"agree": 1, "disagree": 0, "too_close_to_tell": 1}, "on_each_pair's_order": {"agree": 1, "disagree": 0}, "mean_difference": 0.1, "mean_absolute_difference_as_percent_of_the_mean_size": null, "mean_absolute_difference_in_changes_between_members_as_percent_of_their_mean_size": 0.0}, "r²SCAN against HSE06": {"on_each_member's_sign": {"agree": 1, "disagree": 0, "too_close_to_tell": 1}, "on_each_pair's_order": {"agree": 1, "disagree": 0}, "mean_difference": -0.1, "mean_absolute_difference_as_percent_of_the_mean_size": null, "mean_absolute_difference_in_changes_between_members_as_percent_of_their_mean_size": 33.3}}}]}